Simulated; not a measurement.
{"reaction": "HfCp2Cl2 + SiF(OH)(OSiH3)2 → Hf(OSiF(OSiH3)2)CpCl2 + CpH", "site": "SiF(OH)(OSiH3)2 stands for a silanol beside a fluoride. The surface is silica.", "what": "Exchange. It breaks Hf–C and H–O, and makes Hf–O and H–C.", "abbreviations": {"CpH": "cyclopentadiene, C5H6", "Cp": "cyclopentadienyl, C5H5"}, "about": "In area-selective deposition, unwanted growth often starts at a few sites or flaws of the surface that should stay bare. This is one first reaction at such a site, of a precursor, a fragment of one, an inhibitor, a co-reactant or a by-product. The second reactant is a small molecule that stands for one site of a surface, and its other groups only cap the bonds that would go on into the solid. It's free in the gas, so it lacks the solid's stiffness, crowding and neighbouring sites, and a cap that bends round and binds can set a value or a trend. Each molecule is taken as a monomer, though some dimerise, as many of Al's do. The entropies and rates are those of two free molecules, so they don't give a chance of sticking to a surface. The reaction was listed by rule, so the same pair may react faster in another way, and its molecules may never have been made. A complex may be held by a cap, and needn't be the lowest. Formulas show which atoms were joined at the start, and no multiple bonds.", "method": {"program": "PySCF 2.15.1, in Gaussian basis sets with density fitting. Elements beyond Kr have scalar-relativistic core potentials, and lighter ones no relativity.", "search": "The learned potential OrbMol-v2 searched each molecule's shapes, conformers and spins. It sought the path from random guesses with the bonds half made, and by drawing the free molecules together, and followed each saddle down on both sides. Isomers of one complex are taken to interconvert freely.", "structures": "The lowest few forms of each molecule and the lowest path's saddles were relaxed in ωB97X-D3(BJ), in def2-TZVP with def2-SVP on C and H. So were that path's intermediates, and the reactants' complex and the deepest one where the potential binds them by over 34 kJ/mol, in one whole spin. That functional also gave the harmonic vibrations (by finite differences), the dipoles, the Mayer bond orders and the Hirshfeld charges, whose free atoms are spherical, spin-restricted Hartree–Fock ones.", "energies": "Single points on those structures in def2-TZVPD, with no counterpoise correction. ωB97M-V is the main method, and each molecule has the spin that is lowest in it. Open shells are unrestricted, and so is a singlet saddle, pair's complex or molecule with a partly filled d shell, where ωB97X-D3(BJ) finds that lower. Those states were tested for stability only in that functional, from which the others start. The d⁰ molecules of Cr, Ru and Os were tested too, unless a doubt says otherwise, but are taken as open shells only where all four functionals prefer that by 8 kJ/mol or more, since exact exchange favours it. Other singlet molecules are restricted and untested. r²SCAN has no exact exchange, and usually puts barriers too low. Spin–orbit coupling is left out, but for the levels of free O, OH and halogen atoms, which are from separate first-order PBE0 runs in our DFT code.", "thermal_terms": "Ideal gases at 1 bar, of rigid rotors with unscaled harmonic vibrations, each in one conformer. The entropy of modes under about 100 cm⁻¹ is damped by Grimme's formula. All the methods share these terms.", "rates": "Transition-state theory from the free reactants over each saddle, with Eckart's tunnelling. That is in series with their meeting, as hard spheres 5 Å across, and with the products' parting, by detailed balance with such a meeting (or for a single product, with its falling apart at kT/h). They're forward rates, in the limit of high pressure, with any complex in a steady state. An error of 10 kJ/mol changes one eightfold at 300 °C. The shared entropies' error can be tenfold too, and isn't in the spread."}, "known_errors": ["Against measurements on small molecules, ωB97M-V missed three of our five marks. Its reaction enthalpies are off by 7 kJ/mol on average (8%) in 27 cases with no transition metal, which passed, and by 20 (24%) in 14 with one, which missed. Its 16 rates of abstraction are off threefold on average, which passed. Its 12 other rates are off twentyfold, and their changes between like cases by 106%, which missed. The worst are its only two of transition metals: Ti(NMe2)4 with NH3 is ten million times too slow, for no known reason, and Fe(CO)4 with H2, which changes spin, 20,000 times too fast. Its 20 activation energies are off by 7 kJ/mol (42%), which missed. In that order CCSD(T), which lacks that Ti case, is off by 6%, 16%, elevenfold, eightfold and 21%. Four more cases have no calculated rate. Nearly all the rates are of silanes and germanes, and none is of Mo, W, Ru, Rh or Ir, nor of an exchange between centres, a silylation, an addition to an oxo or a transfer of O.", "In 47 random cases with a rate, most of them small, a separate search from other random starts gave one over ten times higher in 1 (2%), by 300,000 times, and over ten times lower in 2.", "DFT refines only the potential's lowest saddle for a stage, unless that fails. ", "No site's model was checked against a measurement on a surface. So a small difference between two sites may be chance."], "molecules": {"HfCp2Cl2": {"spin": "singlet", "reacting_bonds": ["Hf–C 2.48 Å, order 0.39; summed over that group's 5 donor atoms, 1.80"], "charges_e": ["Hf +0.51"], "dipole_D": 4.73, "symmetry_number": 2}, "SiF(OH)(OSiH3)2": {"spin": "singlet", "reacting_bonds": ["H–O 0.96 Å, order 0.93"], "dipole_D": 1.27, "symmetry_number": 1}, "Hf(OSiF(OSiH3)2)CpCl2": {"spin": "singlet", "reacting_bonds": ["Hf–O 1.95 Å, order 0.96"], "charges_e": ["Hf +0.64"], "dipole_D": 2.56, "symmetry_number": 1}, "CpH": {"spin": "singlet", "reacting_bonds": ["H–C 1.11 Å, order 0.92"], "dipole_D": 0.49, "symmetry_number": 2}}, "reaction_enthalpy_at_298_K_kJ_mol": {"ωB97M-V": -21.3, "PW6B95-D3(BJ)": -15.1, "PBE0-D3(BJ)": -19.5, "r²SCAN-D4": -29.0, "range": "13.9 kJ/mol, 65% of their mean size", "signs": "agree"}, "of_which_zero_point_kJ_mol": -4.0, "reaction_entropy_at_298_K_J_mol_K": -5.2, "ωB97M-V_reaction_free_energy_at_1_bar_kJ_mol": {"100 °C": -18.6, "200 °C": -16.8, "300 °C": -14.7, "400 °C": -12.4}, "paths": [{"whole_spin": "singlet", "tries": 224, "path": "The lowest found. A lower one may exist.", "stages": [{"saddle_between": "the reactants' complex and the products' complex, by descents on the potential, whose saddle is like this one", "imaginary_mode_cm-1": "1217i", "enthalpy_over_the_free_reactants_at_298_K_kJ_mol": {"ωB97M-V": 39.2, "PW6B95-D3(BJ)": 40.5, "PBE0-D3(BJ)": 32.8, "r²SCAN-D4": 24.2, "range": "16.3 kJ/mol, 48% of their mean size", "signs": "agree"}, "of_which_zero_point_kJ_mol": -9.0, "entropy_at_298_K_J_mol_K": -233.5, "parting": ["Hf–C 2.54 Å, order 0.46; summed over that group's 5 donor atoms, 0.78", "H–O 1.27 Å, order 0.33"], "forming": ["Hf–O 2.10 Å, order 0.59", "H–C 1.38 Å, order 0.50"], "charge_on_the_first_reactants_atoms_e": 0.18, "structure_Å": "Hf 0.00 0.00 0.00; C -1.56 1.35 -1.40; H -2.62 1.08 -1.44; C -0.97 2.25 -0.48; H -1.48 2.76 0.34; C 0.42 2.31 -0.76; H 1.16 2.87 -0.20; C 0.68 1.46 -1.87; H 1.66 1.26 -2.30; C -0.54 0.87 -2.27; H -0.67 0.15 -3.07; C -2.13 -1.36 0.25; H -2.63 -0.46 0.61; C -1.51 -2.36 1.11; H -1.28 -2.23 2.16; C -1.24 -3.47 0.34; H -0.73 -4.38 0.67; C -1.64 -3.19 -1.03; H -1.69 -3.92 -1.84; C -2.28 -1.92 -1.03; H -2.74 -1.44 -1.90; Cl -0.57 0.62 2.25; Cl 2.34 -0.02 0.59; O 0.51 -1.69 -1.15; H -0.48 -2.47 -1.23; Si 1.91 -2.37 -1.64; F 1.47 -3.44 -2.73; O 2.67 -3.16 -0.47; Si 2.83 -3.31 1.16; H 3.01 -4.76 1.44; H 4.02 -2.57 1.63; H 1.61 -2.84 1.85; O 2.86 -1.30 -2.38; Si 4.31 -0.56 -2.13; H 4.98 -1.08 -0.92; H 4.10 0.90 -2.03; H 5.16 -0.83 -3.32"}], "lowest_complexes_found": [{"what": "the products' complex", "enthalpy_over_the_free_reactants_at_298_K_kJ_mol": {"ωB97M-V": -51.1, "PW6B95-D3(BJ)": -47.1, "PBE0-D3(BJ)": -48.4, "r²SCAN-D4": -55.1, "range": "8.0 kJ/mol, 16% of their mean size", "signs": "agree"}, "entropy_at_298_K_J_mol_K": -181.8, "parting": ["Hf–C 3.91 Å, order 0.03", "H–O 4.60 Å, order 0.00"], "forming": ["Hf–O 1.94 Å, order 0.97", "H–C 1.10 Å, order 0.91"], "charge_on_the_first_reactants_atoms_e": 0.24}, {"what": "the reactants' complex", "enthalpy_over_the_free_reactants_at_298_K_kJ_mol": {"ωB97M-V": -43.7, "PW6B95-D3(BJ)": -44.5, "PBE0-D3(BJ)": -43.4, "r²SCAN-D4": -40.6, "range": "3.9 kJ/mol, 9% of their mean size", "signs": "agree"}, "entropy_at_298_K_J_mol_K": -200.3, "parting": ["Hf–C 2.48 Å, order 0.40; summed over that group's 5 donor atoms, 1.88", "H–O 0.97 Å, order 0.89"], "forming": ["Hf–O 4.39 Å, order 0.00", "H–C 3.06 Å, order 0.00"], "charge_on_the_first_reactants_atoms_e": 0.1}]}], "rates": {"°C": [100, 200, 300, 400], "log10_rate_constant_cm3_per_molecule_and_s": {"ωB97M-V": [-23.6, -22.5, -21.6, -21.0], "PW6B95-D3(BJ)": [-23.8, -22.6, -21.7, -21.1], "PBE0-D3(BJ)": [-22.8, -21.7, -21.0, -20.5], "r²SCAN-D4": [-21.6, -20.8, -20.2, -19.8], "range": [2.2, 1.8, 1.5, 1.3]}, "ωB97M-V_log10_chance_per_collision": [-14.0, -12.8, -12.0, -11.4], "ωB97M-V_limited_at_300_°C_by": "a saddle", "ωB97M-V_tunnelling_factor_at_the_highest_saddle": [2.8, 1.9, 1.5, 1.4]}, "run_times": ["search over shapes, conformers and spins, with the learned potential OrbMol-v2, 3 runs (11 to 23 atoms): 20 to 182 s each on 4 vCPUs (AMD EPYC).", "ωB97X-D3(BJ) relaxations and vibrations, and single points in four functionals, in PySCF (23 atoms): 2,091 s on 16 vCPUs (AMD EPYC).", "ωB97X-D3(BJ) relaxations and vibrations, and single points in four functionals, in PySCF (14 atoms): 922 s on 8 vCPUs (AMD EPYC).", "search over shapes, conformers and spins, with the learned potential OrbMol-v2 (26 atoms): 205 s on 16 vCPUs (AMD EPYC).", "ωB97X-D3(BJ) relaxations and vibrations, and single points in four functionals, in PySCF (26 atoms): 4,725 s on 32 vCPUs (AMD EPYC).", "ωB97X-D3(BJ) relaxations and vibrations, and single points in four functionals, in PySCF (11 atoms): 154 s on 4 vCPUs (AMD EPYC).", "search for a reaction's path, with the learned potential OrbMol-v2, 2 runs (37 atoms): 1,375 to 3,835 s each on 16 vCPUs (AMD EPYC, Intel Xeon).", "ωB97X-D3(BJ) saddle search and vibrations, and single points in four functionals, in PySCF (37 atoms): 11,383 s on 32 vCPUs (AMD EPYC).", "ωB97X-D3(BJ) relaxation of a complex, its vibrations, and single points in four functionals, in PySCF, 2 runs (37 atoms): 12,334 to 13,500 s each on 32 vCPUs (Intel Xeon)."]}